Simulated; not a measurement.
{"reaction": "Co(iPr-amd)2 + HI → Co(iPr-amd)I + HiPr-amd", "what": "Protolysis in the gas: the I of HI takes the place of iPr-amd on Co, and that leaves with its H.", "abbreviations": {"HiPr-amd": "N,N'-diisopropylacetamidine, C8H18N2", "iPr-amd": "N,N'-diisopropylacetamidinate, C8H17N2"}, "about": "One reaction of two uncharged molecules in the gas. The first is a precursor for atomic layer or chemical vapour deposition, a fragment of one or the product of its earlier exchanges, and the other a co-reactant, etchant, by-product or radical that it may meet. Such reactions run where doses overlap, and are only analogues of those on a surface. The reaction was listed by rule, so the same pair may react faster in another way, and its molecules may never have been made. Each is taken as a monomer, though some, such as BH3 and many of Al's, dimerise. Formulas show which atoms are joined, and no multiple bonds.", "method": {"program": "PySCF 2.15.1, in Gaussian basis sets with density fitting. Elements beyond Kr have scalar-relativistic core potentials, and lighter ones no relativity.", "search": "The learned potential OrbMol-v2 searched each molecule's shapes, conformers and spins. It sought the path from random guesses with the bonds half made, and by drawing the free molecules together, and followed each saddle down on both sides. Isomers of one complex are taken to interconvert freely.", "structures": "The lowest few forms of each molecule and the lowest path's saddles were relaxed in ωB97X-D3(BJ), in def2-TZVP with def2-SVP on C and H. So were that path's intermediates, and the reactants' complex and the deepest one where the potential binds them by over 34 kJ/mol, in one whole spin. That functional also gave the harmonic vibrations (by finite differences), the dipoles, the Mayer bond orders and the Hirshfeld charges, whose free atoms are spherical, spin-restricted Hartree–Fock ones.", "energies": "Single points on those structures in def2-TZVPD, with no counterpoise correction. ωB97M-V is the main method, and each molecule has the spin that is lowest in it. Open shells are unrestricted, and so is a singlet saddle, pair's complex or molecule with a partly filled d shell, where ωB97X-D3(BJ) finds that lower. Those states were tested for stability only in that functional, from which the others start. The d⁰ molecules of Cr, Ru and Os were tested too, unless a doubt says otherwise, but are taken as open shells only where all four functionals prefer that by 8 kJ/mol or more, since exact exchange favours it. Other singlet molecules are restricted and untested. r²SCAN has no exact exchange, and usually puts barriers too low. Spin–orbit coupling is left out, but for the levels of free O, OH and halogen atoms, which are from separate first-order PBE0 runs in our DFT code.", "thermal_terms": "Ideal gases at 1 bar, of rigid rotors with unscaled harmonic vibrations, each in one conformer. The entropy of modes under about 100 cm⁻¹ is damped by Grimme's formula. All the methods share these terms.", "rates": "Transition-state theory from the free reactants over each saddle, with Eckart's tunnelling. That is in series with their meeting, as hard spheres 5 Å across, and with the products' parting, by detailed balance with such a meeting (or for a single product, with its falling apart at kT/h). They're forward rates, in the limit of high pressure, with any complex in a steady state. An error of 10 kJ/mol changes one eightfold at 300 °C. The shared entropies' error can be tenfold too, and isn't in the spread."}, "known_errors": ["Against measurements on small molecules, ωB97M-V missed three of our five marks. Its reaction enthalpies are off by 7 kJ/mol on average (8%) in 27 cases with no transition metal, which passed, and by 20 (24%) in 14 with one, which missed. Its 16 rates of abstraction are off threefold on average, which passed. Its 12 other rates are off twentyfold, and their changes between like cases by 106%, which missed. The worst are its only two of transition metals: Ti(NMe2)4 with NH3 is ten million times too slow, for no known reason, and Fe(CO)4 with H2, which changes spin, 20,000 times too fast. Its 20 activation energies are off by 7 kJ/mol (42%), which missed. In that order CCSD(T), which lacks that Ti case, is off by 6%, 16%, elevenfold, eightfold and 21%. Four more cases have no calculated rate. Nearly all the rates are of silanes and germanes, and none is of Mo, W, Ru, Rh or Ir, nor of an exchange between centres, a silylation, an addition to an oxo or a transfer of O.", "In 47 random cases with a rate, most of them small, a separate search from other random starts gave one over ten times higher in 1 (2%), by 300,000 times, and over ten times lower in 2.", "DFT refines only the potential's lowest saddle for a stage, unless that fails. "], "molecules": {"Co(iPr-amd)2": {"spin": "quartet", "reacting_bonds": ["Co–N 2.03 Å, order 0.55; summed over that group's 2 donor atoms, 1.08"], "charges_e": ["Co +0.34"], "dipole_D": 0.41, "symmetry_number": 1}, "HI": {"spin": "singlet", "reacting_bonds": ["H–I 1.61 Å, order 0.99"], "dipole_D": 0.51, "symmetry_number": 1}, "Co(iPr-amd)I": {"spin": "quartet", "reacting_bonds": ["Co–I 2.46 Å, order 1.07"], "charges_e": ["Co +0.33"], "dipole_D": 6.38, "symmetry_number": 2}, "HiPr-amd": {"spin": "singlet", "reacting_bonds": ["H–N 1.01 Å, order 0.98"], "dipole_D": 2.27, "symmetry_number": 1}}, "reaction_enthalpy_at_298_K_kJ_mol": {"ωB97M-V": -42.5, "PW6B95-D3(BJ)": -47.0, "PBE0-D3(BJ)": -48.2, "r²SCAN-D4": -45.6, "range": "5.7 kJ/mol, 12% of their mean size", "signs": "agree"}, "of_which_zero_point_kJ_mol": 17.8, "reaction_entropy_at_298_K_J_mol_K": 44.7, "ωB97M-V_reaction_free_energy_at_1_bar_kJ_mol": {"100 °C": -60.0, "200 °C": -65.4, "300 °C": -70.7, "400 °C": -76.1}, "paths": [{"whole_spin": "quartet", "tries": 88, "path": "The lowest found. A lower one may exist.", "stages": [{"no_barrier": "On the potential the free reactants can fall together into the products' complex with no barrier. ωB97X-D3(BJ) single points at 20 places on that approach, from +9 to -205 kJ/mol over those molecules in their lowest spins, show none over 4 kJ/mol, though one between two of them wouldn't show, and that functional and basis tend to bind more than ωB97M-V does."}], "lowest_complexes_found": [{"what": "the products' complex", "enthalpy_over_the_free_reactants_at_298_K_kJ_mol": {"ωB97M-V": -170.8, "PW6B95-D3(BJ)": -170.8, "PBE0-D3(BJ)": -177.7, "r²SCAN-D4": -169.2, "range": "8.5 kJ/mol, 5% of their mean size", "signs": "agree"}, "entropy_at_298_K_J_mol_K": -164.6, "parting": ["Co–N 2.04 Å, order 0.49; summed over that group's 2 donor atoms, 0.51", "H–I 2.62 Å, order 0.15"], "forming": ["Co–I 2.58 Å, order 0.77", "H–N 1.02 Å, order 0.91"], "charge_on_the_first_reactants_atoms_e": 0.24, "spin_on_them": 2.9}]}], "rates": {"no_saddle": "The methods enter only by the reaction's free energy, so their agreement says nothing of the rate's error.", "°C": [100, 200, 300, 400], "log10_rate_constant_cm3_per_molecule_and_s": {"hard spheres": [-9.6, -9.6, -9.5, -9.5]}, "ωB97M-V_log10_chance_per_collision": [0.0, 0.0, 0.0, 0.0], "ωB97M-V_limited_at_300_°C_by": "the reactants' meeting, so this is only a ceiling, and the need to line up can make the real rate far lower"}, "run_times": ["search over shapes, conformers and spins, with the learned potential OrbMol-v2, 3 runs (28 to 55 atoms): 109 to 891 s each on 16 vCPUs (AMD EPYC).", "a molecule's relaxations in PySCF, with no result as it passed its time limit: 60,004 s on 32 vCPUs (AMD EPYC).", "ωB97X-D3(BJ) relaxations and vibrations, and single points in four functionals, in PySCF (55 atoms): 43,098 s on 60 vCPUs (AMD EPYC).", "search over shapes, conformers and spins, with the learned potential OrbMol-v2 (2 atoms): 7 s on 4 vCPUs (Intel Xeon).", "ωB97X-D3(BJ) relaxations and vibrations, and single points in four functionals, in PySCF (2 atoms): 11 s on 4 vCPUs (AMD EPYC).", "ωB97X-D3(BJ) relaxations and vibrations, and single points in four functionals, in PySCF (29 atoms): 12,214 s on 16 vCPUs (AMD EPYC).", "ωB97X-D3(BJ) relaxations and vibrations, and single points in four functionals, in PySCF (28 atoms): 2,157 s on 8 vCPUs (AMD EPYC).", "search for a reaction's path, with the learned potential OrbMol-v2 (57 atoms): 6,443 s on 16 vCPUs (AMD EPYC).", "ωB97X-D3(BJ) single points along a path, in PySCF (57 atoms): 24,838 s on 32 vCPUs (AMD EPYC).", "a complex's relaxation in PySCF, with no result as it passed its time limit: 60,004 s on 32 vCPUs (AMD EPYC).", "ωB97X-D3(BJ) relaxation of a complex, its vibrations, and single points in four functionals, in PySCF (57 atoms): 47,017 s on 60 vCPUs (Intel Xeon)."]}